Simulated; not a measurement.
{"series": "Pairs of Ca on a site of Ga with a defect on a site of O in β-Ga2O3, at the charge 0", "what_changes": "the partner", "about": "These values are gathered from the members' own records, and the series may have further members that aren't given here. A pair of members is compared in the methods that have both. The methods disagree on it if two put it in opposite orders, each by more than any stated margin, and it's otherwise too close to tell if one is within that margin. Signs are counted likewise. A percentage is null where the mean size is within the margin. Agreement between methods doesn't show that they're right.", "quantities": [{"quantity": "the relaxation volume, in Å³", "methods_and_checks": ["Plane-wave PAW DFT, from supercells' stresses, with each method on its own lattice. Against measurements, and as a share of their mean size, HSE06 missed the volumes of 12 dopants in Si, Ge, GaAs and diamond by 20% on average, the pressure shifts of 16 levels in Si, Ge, GaAs and InP by 19%, and the traceless dipoles of 6 defects in Si and diamond by 26%, with every clear sign right. Most of those levels' shifts are largely the band's own. No other host was checked, and so no oxide or nitride."], "members": [{"member": "C on a site of O", "HSE06": 14.2, "DD-r²SCAN": 13.6, "r²SCAN": 13.8}, {"member": "Cl on a site of O", "HSE06": 21.8, "DD-r²SCAN": 21.5, "r²SCAN": 21.8, "HSEsol": 20.9}, {"member": "F on a site of O", "HSE06": 13.0, "DD-r²SCAN": 12.5, "r²SCAN": 12.6, "HSEsol": 12.3}], "agreement": {"margin": 0.7, "all methods": {"on_each_member's_sign": {"agree": 3, "disagree": 0}, "on_each_pair's_order": {"agree": 3, "disagree": 0}}, "DD-r²SCAN against HSE06": {"on_each_member's_sign": {"agree": 3, "disagree": 0}, "on_each_pair's_order": {"agree": 3, "disagree": 0}, "mean_difference": -0.467, "mean_absolute_difference_as_percent_of_the_mean_size": 2.9, "mean_absolute_difference_in_changes_between_members_as_percent_of_their_mean_size": 3.4}, "r²SCAN against HSE06": {"on_each_member's_sign": {"agree": 3, "disagree": 0}, "on_each_pair's_order": {"agree": 3, "disagree": 0}, "mean_difference": -0.267, "mean_absolute_difference_as_percent_of_the_mean_size": 1.6, "mean_absolute_difference_in_changes_between_members_as_percent_of_their_mean_size": 4.5}, "HSEsol against HSE06": {"on_each_member's_sign": {"agree": 2, "disagree": 0}, "on_each_pair's_order": {"agree": 1, "disagree": 0}, "mean_difference": -0.8, "mean_absolute_difference_as_percent_of_the_mean_size": 4.6, "mean_absolute_difference_in_changes_between_members_as_percent_of_their_mean_size": 2.3}}}]}